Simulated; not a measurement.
{"formula": "NaGd2TaO6", "space_group": "P2_1/c", "property": "orbital make-up of the electronic states", "method": {"name": "r²SCAN, with Löwdin's projections of the states", "program": "our DFT code", "known_error": "In our tests on 61 crystals, our DFT code and VASP agreed within 0.05 eV on a centre and 1 point on a share nine times in ten, but another choice of orbitals often changes a share by 10 to 60% of itself, and typically moves a centre by 0.1 eV, or by 0.3 for an early metal's d and 0.7 for a metal's p."}, "notes": ["Our DFT code projects the states on free atoms' orbitals, made orthogonal by Löwdin's method, and our own script averages over energy, so counts and shares are approximate.", "A shell's centre is the mean energy of the middle 80% of its filled states, over all its element's atoms, and its marks are the means around their 10% and 90% points. Its count includes its share of the bonds, so a formally empty shell has one too.", "What a shell has below the lowest energy that is counted, as in the 2s bands of N, O and F, is left out, so its count can be short.", "r²SCAN puts Gd's filled 4f states about 3 eV too high, and its empty ones too low.", "Energies are from the valence-band top, and states are counted down to −12 eV. A shell may have gaps between its marks, so its centre is a mean and needn't be a level. Weight in a distant band can pull a mark far out, and the centre too.", "The shares of the highest filled and the lowest empty state are means over any states that are degenerate with them. Those within 0.3 eV can differ, since a flatter band nearby can outweigh that state.", "The rest of the states lies in shells that aren't named, such as most elements' outer s, or in no orbital, as between the atoms. Most metals' empty p shells aren't projected on, so their neighbours' counts and shares take in part of that weight.", "The d shell of Gd is wide enough to take in part of the neighbours' states, so its weight in the filled states can be too high.", "These states are calculated without spin–orbit coupling, which would split Gd 4f and Ta 5d.", "The remaining notes are on the crystal's structure and ground state.", "In a wide-gap oxide of Ti, V, Nb, Ta, Mo or W, the gap in r²SCAN is typically 0 to 15% below the measured edge of absorption, by our tests.", "r²SCAN can choose the wrong magnetic order, or give one to a crystal that really has none."], "structure": {"cell": {"a": 5.495, "b": 5.832, "c": 9.63, "beta": 122.87}, "sites": [["Na", "2a", 0, 0, 0], ["Gd", "4e", 0.2148, 0.0642, 0.74], ["Ta", "2d", 0.5, 0, 0.5], ["O", "4e", 0.1522, 0.1758, 0.4451], ["O", "4e", 0.2463, 0.7214, 0.4117], ["O", "4e", 0.4169, 0.0729, 0.276]], "relaxed_in": "r²SCAN", "starting_structure": "a guess, made by putting other elements into another crystal's structure, and relaxing or resizing it with learned potentials"}, "values": {"filled_shells": {"Gd 5d": {"electrons_per_atom": 1.2, "centre_eV": -2.33, "lower_mark_eV": -3.7, "upper_mark_eV": -0.7}, "Gd 4f": {"electrons_per_atom": 7.1, "centre_eV": -2.21, "lower_mark_eV": -2.6, "upper_mark_eV": -1.6}, "Ta 5d": {"electrons_per_atom": 2.3, "centre_eV": -3.3, "lower_mark_eV": -3.8, "upper_mark_eV": -2.1}, "O 2p": {"electrons_per_atom": 4.9, "centre_eV": -1.73, "lower_mark_eV": -3.5, "upper_mark_eV": -0.3}}, "shares_within_0.3_eV_of_the_valence_band_top_percent": {"O 2p": 92, "Gd 4f": 3, "Gd 5d": 2, "the rest": 2}, "shares_within_0.3_eV_of_the_conduction_band_bottom_percent": {"Gd 4f": 79, "Ta 5d": 12, "O 2p": 4, "Gd 5d": 3, "the rest": 2}, "shares_of_the_highest_filled_state_percent": {"O 2p": 94, "Gd 4f": 2, "Gd 5d": 1, "the rest": 2}, "shares_of_the_lowest_empty_state_percent": {"Gd 4f": 58, "Ta 5d": 25, "O 2p": 8, "Gd 5d": 7, "the rest": 3}}, "ground_state": {"method": "r²SCAN", "program": "our DFT code", "energy_above_hull_meV_per_atom": 23, "magnetic_order": "antiferromagnetic"}, "run_times": {"this_property": ["Our DFT code, r²SCAN single point with density of states (20 atoms, 75 k-points, 700-point k-mesh for the density of states, spin-polarised): 4.5 min on 16 vCPUs (Intel Xeon)."]}}